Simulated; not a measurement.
{"material": "I4₁md TaAs(001) on P4/nmm SnO(001)", "family": "metals on semiconductors and insulators", "design": {"substrate": "SnO", "film": "TaAs", "fit": 1}, "method": "One abrupt interface between two stoichiometric slabs in vacuum, at 0 K, with the film strained to the substrate. The bulk runs that line the slabs up are on that build too, but HSE06's edges are from an earlier one, and keep the places that they have there against the middle of r²SCAN+rVV10's gap. Indices are on the axes of each space group's standard setting. Each crystal was relaxed beforehand in r²SCAN+rVV10 in VASP. The learned potential PET-MAD ranked its faces and endings, and with D3 chose the arrangement, and but for magnetic metals and some other magnets set the film's thinning and inner displacements and each slab's far face, which DFT holds as they are. On earlier builds of our DFT code (PAW, 480 eV, dipole correction), r²SCAN+rVV10 first relaxed up to 6 Å on each side of the interface, and the same atoms of each slab alone, for up to three pairs of endings. The reported pair is the one that then had the highest work of separation less the cost of its two cuts, which is the potential's less what the bare slabs gain in DFT. The (001) of TaAs is cut with its metal outermost. Wherever its bare slab's outer plane isn't yet wholly of As, the method starts that slab again with its outer bilayer slid and turned over, so that each Ta lies over an atom of As in the next bilayer, and each As over one of Ta. The film is then joined to the substrate again. PET-MAD, with D3, tries 48 placings of the two relaxed slabs as rigid bodies, and r²SCAN+rVV10 relaxes the best. That cell ends 0.51 J/m² below the first, so it's reported, and its positions from the learned potential are that placing's. In the reported joined cell, TaAs's outer plane is wholly of As. The other bare slab is the search's own, and may not be its lowest. Band edges are those of the unstrained bulk crystals in HSE06, plus any spin–orbit shift, lined up by the atoms' potentials in each slab's middle, and followed to the interface along any field there. The spin–orbit shifts of SnO are HSE06's own, on that build. They're how far the whole zone's edges move, against the mean potential, when the coupling is turned on.", "check_against_measurements": {"summary": "The barriers were compared with published measurements on 249 pairs, whatever face was measured and with a pair's two barriers related by its measured gap, and were 0.45 eV off for electrons and 0.53 for holes (root mean square), with the largest misses on wide gaps. Their differences between two substrates under one metal beat predicting none, though for electrons only narrowly without the gaps of over 5 eV, but those between two metals on one substrate didn't: they were 0.44 eV off against 0.38, though 70% of those measured at 0.2 eV or more had the right sign. The works were compared with those of 62 pairs, mostly from liquid drops on ceramics or glass and then raised by 28% (the median by which the solid metals' calculated surface energies exceed their liquids' measured surface tensions), and were 0.76 J/m² too high on average, most of all on nitrides, SiC and diamond, and their differences were worse than predicting none (1.04 against 0.54 J/m²). The dipole is unchecked. Where two metals' barriers were calculated to differ by 0.65 eV or more, the measured difference was typically a third of that, so a ranking of metals is the calculation's, and may not hold in real contacts. The 25 electron barriers that were calculated at 0.6 eV or less, with 1.5 eV or more for holes, were 0.5 eV too low on average. About a fifth of the library was added after this comparison: most of its magnets, ordered alloys and semimetals, every crystal of over 24 atoms, and those with Pr, Nd or a noble gas. Eleven electron barriers with those metals, seven of them Cr's, were then 0.77 eV off, or 0.43 without Cr on BN, which was 2.2 eV too low. Three more were stopped unfinished.", "properties": {"electron barrier": {"bar": "missed, with an error in a change of substrate of 0.63 eV, against a bar of 0.40 and 1.31 for predicting no change", "least_change_taken_as_resolved": "0.65 eV"}, "hole barrier": {"bar": "missed, with an error in a change of substrate of 0.80 eV, against a bar of 0.40 and 1.71 for predicting no change", "least_change_taken_as_resolved": "0.8 eV"}}, "failed": {"a barrier's change between two metals on one substrate": "an error of 0.44 eV, against a bar of 0.40 and 0.38 for predicting no change", "work of separation": "an error in a change of 1.04 J/m², against a bar of 0.45 and 0.54 for predicting no change"}}, "known_limit": "Against measurements of liquid metals on crystals with a gap, this method's works of separation did worse than predicting no change. They are those of ideal, clean faces, and can be many times the measured ones, above all on diamond, SiC and nitrides.", "warnings": ["Nothing tests how far the two crystals would react in time, or whether this interface could be grown. Other faces, endings or oxygen contents can give very different values."], "caution": "Some of these results are doubtful; see the notes after them.", "substrate": {"formula": "SnO", "space_group": "P4/nmm", "lattice_lengths_A": [3.797, 3.797, 4.771], "face": "(001)", "cells_in_the_ending": 1, "outer_planes_before_relaxing": "Sn, O₂ at 1.2 Å, Sn at 2.3 Å", "on_the_relaxed_bare_face": "each element's outermost atom lies at a depth of 0.0 Å for Sn and 1.2 Å for O", "hse06_gap_eV": 0.24, "r2scan_rvv10_gap_without_spin_orbit_coupling_eV": -0.01, "spin_orbit_coupling_included": true, "bare_ionisation_energy_eV": 4.34, "bare_electron_affinity_eV": 4.11}, "film": {"formula": "TaAs", "space_group": "I4_1md", "lattice_lengths_A": [3.437, 3.437, 11.67], "face": "(001)", "cells_in_the_ending": 1, "outer_planes_before_relaxing": "Ta, As at 1.0 Å, Ta at 2.9 Å", "on_the_relaxed_bare_face": "each element's outermost atom lies at a depth of 0.0 Å for As and 1.1 Å for Ta", "note": "The lattice lengths are the unstrained crystal's, and the bare levels the strained film's.", "bare_work_function_eV": 4.33}, "fit": "5 cells of TaAs(001) on 4 of SnO(001), with [120] along [100], in 57.7 Å² and 120 atoms; the film is strained by −1.2% and −1.2% in the plane and +1.2% along its normal", "values": {"electron_barrier_eV": 0.11, "hole_barrier_eV": 0.12, "work_of_separation_J_per_m2": 0.34, "shortest_distance_across_A": 3.48, "interface_dipole_eV": 0.11}, "standard_errors": {"electron_barrier_eV": 0.2, "hole_barrier_eV": 0.2, "interface_dipole_eV": 0.2}, "definitions": {"electron_barrier_eV": "The substrate's conduction edge less the Fermi level.", "hole_barrier_eV": "The Fermi level less the substrate's valence edge.", "work_of_separation_J_per_m2": "The energy to part the interface into two relaxed slabs, with the film still strained.", "shortest_distance_across_A": "The shortest distance between an atom of the substrate and one of the film.", "interface_dipole_eV": "How far joining raises the film's levels against the substrate's, from where a common vacuum level puts them.", "standard_errors": "Rough allowances for a field in a slab, charge in r²SCAN's bands or a semimetal's gap on the k-mesh. They aren't statistical, and leave out the method's own error."}, "search": ["the learned potential PET-MAD, with D3's dispersion, relaxed 32 placings, and has a work of separation of 2.08 J/m² for the first joined cell, against its own bare slabs", "SnO ends, before relaxing and in one cell of its face, in Sn, O₂ at 1.2 Å, Sn at 2.3 Å", "TaAs ends, before relaxing and in one cell of its face, in Ta, As at 1.0 Å, Ta at 2.9 Å"], "other_endings": [], "bonding": "shortest distance across 3.48 Å (As–Sn, the film's atom first); contacts within 1.17 times their covalent radii and 0.7 Å of both atoms' shortest: none", "structure": {"cell_A": [[7.594, 0.0, 0.0], [0.0, 7.594, 0.0], [0.0, 0.0, 48.0]], "symbols": "Sn O O Sn Sn O O Sn Sn O O Sn Sn O O Sn Sn O O Sn Sn O O Sn Sn O O Sn Sn O O Sn Sn O O Sn Sn O O Sn Sn O O Sn Sn O O Sn Sn O O Sn Sn O O Sn Sn O O Sn Sn O O Sn Sn O O Sn Sn O O Sn Sn O O Sn Sn O O Sn As Ta As Ta As Ta As Ta As Ta As Ta As Ta As Ta As Ta As Ta As Ta As Ta As Ta As Ta As Ta As Ta As Ta As Ta As Ta As Ta", "substrate_atoms": 80, "positions_from_the_learned_potential_A": [[7.59, 1.9, 6.66], [7.59, 0.0, 7.83], [1.89, 1.9, 7.83], [1.89, 0.0, 8.98], [0.0, 1.9, 11.57], [0.0, 0.0, 12.72], [1.9, 1.9, 12.72], [1.9, 0.0, 13.87], [0.0, 1.9, 16.34], [0.0, 0.0, 17.49], [1.9, 1.9, 17.49], [1.9, 0.0, 18.64], [0.0, 1.9, 21.11], [0.0, 0.0, 22.26], [1.9, 1.9, 22.26], [1.9, 0.0, 23.41], [0.0, 1.89, 25.97], [0.0, 7.59, 27.12], [1.9, 1.89, 27.12], [1.9, 7.59, 28.28], [7.59, 5.7, 6.66], [7.59, 3.8, 7.83], [1.89, 5.7, 7.83], [1.89, 3.8, 8.98], [0.0, 5.7, 11.57], [0.0, 3.8, 12.72], [1.9, 5.7, 12.72], [1.9, 3.8, 13.87], [0.0, 5.7, 16.34], [0.0, 3.8, 17.49], [1.9, 5.7, 17.49], [1.9, 3.8, 18.64], [0.0, 5.7, 21.11], [0.0, 3.8, 22.26], [1.9, 5.7, 22.26], [1.9, 3.8, 23.41], [0.0, 5.69, 25.97], [0.0, 3.79, 27.12], [1.9, 5.69, 27.12], [1.9, 3.79, 28.28], [3.79, 1.9, 6.66], [3.79, 0.0, 7.83], [5.69, 1.9, 7.83], [5.69, 0.0, 8.98], [3.8, 1.9, 11.57], [3.8, 0.0, 12.72], [5.7, 1.9, 12.72], [5.7, 0.0, 13.87], [3.8, 1.9, 16.34], [3.8, 0.0, 17.49], [5.7, 1.9, 17.49], [5.7, 0.0, 18.64], [3.8, 1.9, 21.11], [3.8, 0.0, 22.26], [5.7, 1.9, 22.26], [5.7, 0.0, 23.41], [3.8, 1.89, 25.97], [3.8, 7.59, 27.12], [5.7, 1.89, 27.12], [5.7, 7.59, 28.28], [3.79, 5.7, 6.66], [3.79, 3.8, 7.83], [5.69, 5.7, 7.83], [5.69, 3.8, 8.98], [3.8, 5.7, 11.57], [3.8, 3.8, 12.72], [5.7, 5.7, 12.72], [5.7, 3.8, 13.87], [3.8, 5.7, 16.34], [3.8, 3.8, 17.49], [5.7, 5.7, 17.49], [5.7, 3.8, 18.64], [3.8, 5.7, 21.11], [3.8, 3.8, 22.26], [5.7, 5.7, 22.26], [5.7, 3.8, 23.41], [3.8, 5.69, 25.97], [3.8, 3.79, 27.12], [5.7, 5.69, 27.12], [5.7, 3.79, 28.28], [7.41, 5.69, 41.34], [0.57, 0.37, 40.37], [0.58, 4.17, 38.35], [1.34, 6.45, 37.35], [2.1, 4.93, 35.43], [2.85, 7.21, 34.42], [1.34, 2.65, 31.57], [2.1, 4.93, 32.7], [5.89, 1.13, 41.34], [6.65, 3.41, 40.37], [6.65, 7.21, 38.35], [7.41, 1.89, 37.35], [0.58, 0.37, 35.43], [1.34, 2.65, 34.42], [7.41, 5.69, 31.57], [0.58, 0.37, 32.7], [2.85, 7.21, 41.34], [3.61, 1.89, 40.37], [3.61, 5.69, 38.35], [4.37, 0.37, 37.35], [5.13, 6.45, 35.43], [5.89, 1.13, 34.42], [5.89, 1.13, 31.57], [3.61, 1.89, 32.7], [1.34, 2.65, 41.34], [2.09, 4.93, 40.37], [2.09, 1.13, 38.35], [2.85, 3.41, 37.35], [3.61, 1.89, 35.43], [4.37, 4.17, 34.42], [4.37, 4.17, 31.57], [6.65, 3.41, 32.7], [4.37, 4.17, 41.34], [5.13, 6.45, 40.37], [5.13, 2.65, 38.35], [5.89, 4.93, 37.35], [6.65, 3.41, 35.43], [7.41, 5.69, 34.42], [2.86, 7.21, 31.57], [5.13, 6.45, 32.7]], "relaxed_positions_A": [[7.59, 1.9, 6.66], [7.59, 0.0, 7.83], [1.89, 1.9, 7.83], [1.89, 0.0, 8.98], [0.0, 1.9, 11.57], [0.0, 0.0, 12.72], [1.9, 1.9, 12.72], [1.9, 0.0, 13.87], [0.0, 1.9, 16.34], [0.0, 0.0, 17.49], [1.9, 1.9, 17.49], [1.9, 0.0, 18.64], [0.0, 1.9, 21.11], [0.0, 0.0, 22.26], [1.9, 1.9, 22.26], [1.9, 0.0, 23.41], [-0.0, 1.9, 25.95], [-0.01, 7.59, 27.07], [1.89, 1.9, 27.11], [1.87, 7.6, 28.25], [7.59, 5.7, 6.66], [7.59, 3.8, 7.83], [1.89, 5.7, 7.83], [1.89, 3.8, 8.98], [0.0, 5.7, 11.57], [0.0, 3.8, 12.72], [1.9, 5.7, 12.72], [1.9, 3.8, 13.87], [0.0, 5.7, 16.34], [0.0, 3.8, 17.49], [1.9, 5.7, 17.49], [1.9, 3.8, 18.64], [0.0, 5.7, 21.11], [0.0, 3.8, 22.26], [1.9, 5.7, 22.26], [1.9, 3.8, 23.41], [-0.0, 5.69, 25.93], [0.01, 3.8, 27.08], [1.89, 5.71, 27.08], [1.9, 3.82, 28.26], [3.79, 1.9, 6.66], [3.79, 0.0, 7.83], [5.69, 1.9, 7.83], [5.69, 0.0, 8.98], [3.8, 1.9, 11.57], [3.8, 0.0, 12.72], [5.7, 1.9, 12.72], [5.7, 0.0, 13.87], [3.8, 1.9, 16.34], [3.8, 0.0, 17.49], [5.7, 1.9, 17.49], [5.7, 0.0, 18.64], [3.8, 1.9, 21.11], [3.8, 0.0, 22.26], [5.7, 1.9, 22.26], [5.7, 0.0, 23.41], [3.8, 1.9, 25.97], [3.79, 7.59, 27.11], [5.7, 1.89, 27.11], [5.7, 7.56, 28.25], [3.79, 5.7, 6.66], [3.79, 3.8, 7.83], [5.69, 5.7, 7.83], [5.69, 3.8, 8.98], [3.8, 5.7, 11.57], [3.8, 3.8, 12.72], [5.7, 5.7, 12.72], [5.7, 3.8, 13.87], [3.8, 5.7, 16.34], [3.8, 3.8, 17.49], [5.7, 5.7, 17.49], [5.7, 3.8, 18.64], [3.8, 5.7, 21.11], [3.8, 3.8, 22.26], [5.7, 5.7, 22.26], [5.7, 3.8, 23.41], [3.8, 5.69, 25.95], [3.8, 3.8, 27.11], [5.7, 5.68, 27.08], [5.72, 3.79, 28.26], [7.41, 5.69, 41.31], [0.57, 0.37, 40.34], [0.58, 4.17, 38.33], [1.34, 6.45, 37.33], [2.1, 4.93, 35.41], [2.86, 7.2, 34.4], [1.34, 2.63, 31.54], [2.09, 4.94, 32.68], [5.9, 1.13, 41.31], [6.65, 3.41, 40.34], [6.65, 7.21, 38.33], [7.41, 1.89, 37.33], [0.58, 0.37, 35.4], [1.34, 2.65, 34.39], [7.42, 5.69, 31.47], [0.57, 0.36, 32.68], [2.86, 7.21, 41.31], [3.61, 1.89, 40.34], [3.62, 5.69, 38.33], [4.38, 0.37, 37.33], [5.14, 6.45, 35.4], [5.9, 1.14, 34.4], [5.9, 1.15, 31.55], [3.62, 1.89, 32.66], [1.34, 2.65, 41.31], [2.09, 4.93, 40.34], [2.1, 1.13, 38.33], [2.86, 3.41, 37.33], [3.62, 1.89, 35.4], [4.38, 4.17, 34.39], [4.36, 4.17, 31.54], [6.67, 3.42, 32.68], [4.38, 4.17, 41.31], [5.13, 6.45, 40.34], [5.13, 2.65, 38.33], [5.9, 4.93, 37.33], [6.65, 3.41, 35.4], [7.41, 5.69, 34.38], [2.88, 7.2, 31.56], [5.15, 6.43, 32.68]], "largest_force_eV_per_A": 0.021}, "notes_on_the_results": {"warnings": ["r²SCAN all but closes SnO's gap, so its edges are less sure.", "The Fermi level has reached r²SCAN's own conduction band, whose carriers hold it back, so the barriers are less sure. The edges are read just behind the relaxed atoms.", "TaAs has few states at its Fermi level, which its faces, strain or doping can therefore move, and it's calculated without spin–orbit coupling.", "The joined cell has rearranged, moving an atom of Ta in TaAs by 2.1 Å, and another search could end elsewhere.", "Alone, the slab of TaAs has rearranged, moving an atom of Ta by 2.1 Å, much as in the joined cell. Its bare levels are that slab's, and the work is measured against it.", "The new slab is one more start, and not a search of the face's reconstructions, and the second joined cell is one more placing. A lower joined cell would have a higher work, and could have another line-up and dipole. The comparison with measurements had each search's own bare slabs and joined cell, so it doesn't test a work that is found this way.", "The comparison with measurements had no search of the whole zone, and took every spin–orbit shift from r²SCAN, so it doesn't test how the edges of SnO are found here."]}, "run_times": ["structure search with the learned potential PET-MAD and D3 (120 atoms): 182 s on 16 vCPUs (Intel Xeon).", "r²SCAN+rVV10 potentials and edges of a bulk crystal in our DFT code (4 atoms): 7 s on 16 vCPUs (Intel Xeon).", "HSE06 band edges of a bulk crystal in our DFT code (4 atoms): 8 s on 16 vCPUs (AMD EPYC).", "r²SCAN+rVV10 relaxation of a slab in our DFT code, 3 runs (40 to 120 atoms): 33 to 427 s each on 16 vCPUs (AMD EPYC).", "r²SCAN+rVV10 single point of a slab in our DFT code, 2 runs (80 to 120 atoms): 179 to 352 s each on 60 vCPUs (AMD EPYC, Intel Xeon).", "r²SCAN+rVV10 single point of a slab in our DFT code (40 atoms): 56 s on 16 vCPUs (Intel Xeon).", "r²SCAN+rVV10 single point of a slab in our DFT code, 2 runs (120 atoms): 404 to 409 s each on 60 vCPUs (AMD EPYC).", "r²SCAN+rVV10 single point of a slab in our DFT code (80 atoms): 120 s on 32 vCPUs (AMD EPYC).", "r²SCAN+rVV10 single point of a slab in our DFT code, 2 runs (40 atoms): 75 to 103 s each on 16 vCPUs (AMD EPYC).", "potentials and band edges of a bulk crystal in our DFT code, in r²SCAN+rVV10 (4 atoms): 5 s on 16 vCPUs (AMD EPYC).", "r²SCAN+rVV10 relaxation of a slab in our DFT code (40 atoms): 214 s on 8 vCPUs (Intel Xeon).", "search of a film's placings with the learned potential PET-MAD and D3 (120 atoms): 73 s on 16 vCPUs (AMD EPYC).", "r²SCAN+rVV10 relaxation of a slab in our DFT code (120 atoms): 175 s on 16 vCPUs (AMD EPYC).", "HSE06 band edges of SnO, at listed points and over the zone, in our DFT code (4 atoms): 9 s on 16 vCPUs (AMD EPYC).", "HSE06 band edges of SnO over the zone, without and with spin–orbit coupling, each started from r²SCAN, in our DFT code (4 atoms): 87 s on 16 vCPUs (Intel Xeon)."]}